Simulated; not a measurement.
{"series": "Local modes of Hf_Al–H_i in θ-Al₂O₃, by charge", "what_changes": "the charge", "about": "These values are gathered from the members' own records, and the series may have further members that aren't given here. A pair of members is compared in the methods that have both. The methods disagree on it if two put it in opposite orders, each by more than any stated margin, and it's otherwise too close to tell if one is within that margin. Signs are counted likewise. A percentage is null where the mean size is within the margin. Agreement between methods doesn't show that they're right.", "quantities": [{"quantity": "the harmonic wavenumber of the highest local vibrational mode of the defect's light atoms and their neighbours, in cm⁻¹", "methods_and_checks": ["Plane-wave PAW DFT in VASP, by finite displacements, in cells of 64 to 224 sites. Each method relaxes the defect itself, on one fixed lattice. A mode counts as local only outside the host's phonon bands, so a defect with none may still vibrate faster than one whose mode lies in a gap between them. Another method's value is for the mode that is highest in r²SCAN, though it may not be that method's own highest. It's r²SCAN's value times their ratio, which may be from a smaller cell or fewer k-points. A small v is a vacancy. For modes of H, r²SCAN passed a check against 43 measured lines, mostly stretches, in Si, Ge, III–V and II–VI compounds and oxides. Taking the anharmonic fundamental where one is given, it was 3.3% off on average and 12% at worst, and its changes between defects in one host were 15% off, with the right sign in all 61 that were over 3%. Ten of those stretches have only a harmonic value, which was 5% too high on average. With the same anharmonic shifts, HSE06 was about 4% off (mostly too high), PBEsol 6% (mostly too low) and RPBE 3%."], "members": [{"member": "-2", "note": "In r²SCAN it lies 78% above the host's phonon bands. The light atom with the largest share is H (97%), which is nearest to Al at 1.75 Å and Al at 1.76 Å.", "r²SCAN": 1699.0, "HSE06": 1680.0, "PBEsol": 1606.0, "RPBE": 1644.0}, {"member": "-1", "note": "In r²SCAN it lies 80% above the host's phonon bands. The light atom with the largest share is H (97%), which is nearest to Al at 1.76 Å and Al at 1.76 Å.", "r²SCAN": 1721.0, "HSE06": 1702.0, "PBEsol": 1639.0, "RPBE": 1682.0}, {"member": "0", "note": "In r²SCAN it lies 78% above the host's phonon bands. The light atom with the largest share is H (97%), which is nearest to Al at 1.79 Å and Al at 1.79 Å.", "r²SCAN": 1697.0, "HSE06": 1677.0, "PBEsol": 1636.0, "RPBE": 1680.0}], "agreement": {"margin": 10.0, "all methods": {"on_each_member's_sign": {"agree": 3, "disagree": 0}, "on_each_pair's_order": {"agree": 1, "disagree": 0, "too_close_to_tell": 2}}, "HSE06 against r²SCAN": {"on_each_member's_sign": {"agree": 3, "disagree": 0}, "on_each_pair's_order": {"agree": 2, "disagree": 0, "too_close_to_tell": 1}, "mean_difference": -19.3, "mean_absolute_difference_as_percent_of_the_mean_size": 1.1, "mean_absolute_difference_in_changes_between_members_as_percent_of_their_mean_size": 4.2}, "PBEsol against r²SCAN": {"on_each_member's_sign": {"agree": 3, "disagree": 0}, "on_each_pair's_order": {"agree": 1, "disagree": 0, "too_close_to_tell": 2}, "mean_difference": -78.7, "mean_absolute_difference_as_percent_of_the_mean_size": 4.6, "mean_absolute_difference_in_changes_between_members_as_percent_of_their_mean_size": 133.3}, "RPBE against r²SCAN": {"on_each_member's_sign": {"agree": 3, "disagree": 0}, "on_each_pair's_order": {"agree": 1, "disagree": 0, "too_close_to_tell": 2}, "mean_difference": -37.0, "mean_absolute_difference_as_percent_of_the_mean_size": 2.2, "mean_absolute_difference_in_changes_between_members_as_percent_of_their_mean_size": 158.3}}}]}